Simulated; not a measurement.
{"material": "R-3c Ga₂O₃(0001) on Pnma LaAsTe(100)", "family": "junctions of semiconductors and insulators", "design": {"substrate": "LaAsTe", "film": "Ga2O3 R-3c", "fit": 1}, "method": "One abrupt interface between two stoichiometric slabs in vacuum, at 0 K, with the film strained to the substrate. Indices are on the axes of each space group's standard setting. Each crystal was relaxed beforehand in r²SCAN+rVV10 in VASP. The learned potential PET-MAD ranked its faces and endings, and with D3 chose the arrangement, and but for magnetic metals and some other magnets set the film's thinning and inner displacements and each slab's far face, which DFT holds as they are. r²SCAN+rVV10 in our DFT code (PAW, 480 eV, dipole correction) relaxed up to 6 Å on each side of the interface, and the same atoms of each slab alone, for up to three pairs of endings. The values are those of the pair with the highest work of separation less the cost of its two cuts, which is the potential's less what the bare slabs gain in DFT. Band edges are those of the unstrained bulk crystals in HSE06, plus any spin–orbit shift from r²SCAN in VASP, lined up by the atoms' potentials in each slab's middle, and followed to the interface along any field there.", "check_against_measurements": {"summary": "The valence offsets were compared with published measurements on 103 pairs, whatever face was measured, and the conduction offsets on 40, many of them derived from measured gaps. They were 0.91 and 0.93 eV off (root mean square). Half of the valence offsets were within 0.38 eV, but 19 missed by over 1 eV, and the worst by 3.9 eV. Sorted afterwards, those with a face that is said to be made neutral by a partly filled plane, or with a warning of a field, did no better than predicting no change, and those with a gap of over 6 eV were about 1.2 eV off. The work and the dipole are unchecked. About a fifth of the library was added after this comparison: most of its magnets, ordered alloys and semimetals, every crystal of over 24 atoms, and those with Pr, Nd or a noble gas.", "properties": {"valence offset": {"bar": "missed, with a mean error in a change of 0.92 eV, against a bar of 0.35 and 1.76 for predicting no change", "least_change_taken_as_resolved": "0.95 eV"}, "conduction offset": {"bar": "missed, with a mean error in a change of 0.70 eV, against a bar of 0.35 and 1.42 for predicting no change", "least_change_taken_as_resolved": "0.95 eV"}}}, "known_limit": "Our DFT code often warns that a k-mesh, which is shifted off Γ, lacks the crystal's symmetry. For 107 bulk crystals with that warning, the HSE06 gaps were within 0.1 eV of VASP's. Its effect on the slabs is untested.", "warnings": ["Spin–orbit coupling may close or invert LaAsTe's gap, which these edges don't allow for, so they may be out by a few tenths of an eV.", "Nothing tests how far the two crystals would react in time, or whether this interface could be grown. Other faces, endings or oxygen contents can give very different values."], "caution": "Some of these results are doubtful; see the notes after them.", "substrate": {"formula": "LaAsTe", "space_group": "Pnma", "lattice_lengths_A": [7.898, 4.183, 10.36], "face": "(100)", "cells_in_the_ending": 1, "outer_planes_before_relaxing": "La, AsTe at 1.5 Å, AsTe at 2.9 Å", "on_the_relaxed_bare_face": "each element's outermost atom lies at a depth of 0.0 Å for La, 0.9 Å for Te and 1.1 Å for As", "hse06_gap_eV": 0.46, "r2scan_rvv10_gap_without_spin_orbit_coupling_eV": 0.27, "spin_orbit_coupling_included": true, "bare_ionisation_energy_eV": 2.62, "bare_electron_affinity_eV": 2.16}, "film": {"formula": "Ga2O3", "space_group": "R-3c", "lattice_lengths_A": [4.985, 4.985, 13.421], "face": "(0001)", "cells_in_the_ending": 1, "outer_planes_before_relaxing": "Ga, O₃ at 0.8 Å, Ga at 1.6 Å, Ga at 2.2 Å", "on_the_relaxed_bare_face": "each element's outermost atom lies at a depth of 0.0 Å for Ga and 0.1 Å for O", "note": "The lattice lengths are the unstrained crystal's, and the bare levels the strained film's.", "hse06_gap_eV": 4.63, "r2scan_rvv10_gap_without_spin_orbit_coupling_eV": 3.53, "spin_orbit_coupling_included": true, "bare_ionisation_energy_eV": 8.02, "bare_electron_affinity_eV": 3.38}, "fit": "4 cells of Ga₂O₃(0001) on 2 of LaAsTe(100), with [10-10] along [010], in 86.7 Å² and 232 atoms; the film is strained by +3.9% and −3.1% in the plane and −0.1% along its normal", "values": {"valence_offset_eV": -4.33, "conduction_offset_eV": -0.15, "work_of_separation_J_per_m2": 1.44, "shortest_distance_across_A": 2.42, "interface_dipole_eV": 1.07, "alignment": "between types I and II, as the two conduction edges are nearly level"}, "standard_errors": {"valence_offset_eV": 0.2, "conduction_offset_eV": 0.2, "interface_dipole_eV": 0.2}, "definitions": {"valence_offset_eV": "The film's valence edge less the substrate's.", "conduction_offset_eV": "The film's conduction edge less the substrate's.", "work_of_separation_J_per_m2": "The energy to part the interface into two relaxed slabs, with the film still strained.", "shortest_distance_across_A": "The shortest distance between an atom of the substrate and one of the film.", "interface_dipole_eV": "How far joining raises the film's levels against the substrate's, from where a common vacuum level puts them.", "standard_errors": "Rough allowances for tied endings, a field in a slab, charge in r²SCAN's bands or a semimetal's gap on the k-mesh. They aren't statistical, and leave out the method's own error."}, "search": ["the learned potential PET-MAD, with D3's dispersion, relaxed 32 placings, and has a work of separation of 1.63 J/m² for this one", "LaAsTe ends, before relaxing and in one cell of its face, in La, AsTe at 1.5 Å, AsTe at 2.9 Å", "Ga₂O₃ ends, before relaxing and in one cell of its face, in Ga, O₃ at 0.8 Å, Ga at 1.6 Å, Ga at 2.2 Å"], "other_endings": [], "bonding": "shortest distance across 2.42 Å (Ga–As, the film's atom first); contacts within 1.17 times their covalent radii and 0.7 Å of both atoms' shortest: Ga–As 1.2 per nm² at 2.42 Å, O–La 6.9 per nm² at 2.43–2.73 Å, Ga–Te 1.2 per nm² at 2.58 Å, Ga–La 1.2 per nm² at 3.22 Å", "structure": {"cell_A": [[8.367, 0.0, 0.0], [0.0, 10.36, 0.0], [0.0, 0.0, 56.0]], "symbols": "La Te As As Te La La Te As As Te La La Te As As Te La La Te As As Te La La Te As As Te La La Te As As Te La La Te As As Te La La Te As As Te La La Te As As Te La La Te As As Te La La Te As As Te La La Te As As Te La Ga O O O Ga Ga O O O Ga Ga O O O Ga Ga O O O Ga Ga O O O Ga Ga O O O Ga Ga O O O Ga Ga O O O Ga Ga O O O Ga Ga O O O Ga Ga O O O Ga Ga O O O Ga Ga O O O Ga Ga O O O Ga Ga O O O Ga Ga O O O Ga Ga O O O Ga Ga O O O Ga Ga O O O Ga Ga O O O Ga Ga O O O Ga Ga O O O Ga Ga O O O Ga Ga O O O Ga Ga O O O Ga Ga O O O Ga Ga O O O Ga Ga O O O Ga Ga O O O Ga Ga O O O Ga Ga O O O Ga Ga O O O Ga", "substrate_atoms": 72, "positions_from_the_learned_potential_A": [[1.04, 6.82, 7.41], [3.13, 8.96, 8.21], [3.13, 4.86, 8.51], [1.04, 5.61, 9.94], [1.05, 1.61, 9.92], [1.03, 8.92, 10.91], [3.14, 3.51, 11.33], [3.13, 6.81, 12.31], [3.12, 0.43, 12.41], [1.05, 9.96, 13.78], [1.05, 3.62, 13.81], [1.05, 6.79, 14.85], [3.14, 1.61, 15.27], [3.14, 8.8, 16.3], [3.14, 4.78, 16.33], [1.05, 5.58, 17.73], [1.05, 1.56, 17.76], [1.05, 8.75, 18.8], [3.14, 3.57, 19.22], [3.14, 6.74, 20.25], [3.14, 0.4, 20.28], [1.05, 9.96, 21.68], [1.05, 3.62, 21.71], [1.05, 6.79, 22.75], [3.14, 1.61, 23.17], [3.14, 8.8, 24.2], [3.14, 4.78, 24.23], [1.01, 5.56, 25.54], [0.93, 1.61, 25.79], [1.12, 8.56, 26.67], [3.06, 3.69, 27.16], [3.27, 6.74, 28.03], [3.12, 0.43, 28.21], [1.1, 9.95, 29.38], [0.91, 3.79, 29.54], [3.0, 1.9, 30.89], [5.22, 6.82, 7.41], [7.31, 8.96, 8.21], [7.31, 4.86, 8.51], [5.22, 5.61, 9.94], [5.24, 1.61, 9.92], [5.22, 8.92, 10.91], [7.33, 3.51, 11.33], [7.32, 6.81, 12.31], [7.3, 0.43, 12.41], [5.23, 9.96, 13.78], [5.23, 3.62, 13.81], [5.23, 6.79, 14.85], [7.32, 1.61, 15.27], [7.32, 8.8, 16.3], [7.32, 4.78, 16.33], [5.23, 5.58, 17.73], [5.23, 1.56, 17.76], [5.23, 8.75, 18.8], [7.32, 3.57, 19.22], [7.32, 6.74, 20.25], [7.32, 0.4, 20.28], [5.23, 9.96, 21.68], [5.23, 3.62, 21.71], [5.23, 6.79, 22.75], [7.32, 1.61, 23.17], [7.32, 8.8, 24.2], [7.32, 4.78, 24.23], [5.1, 5.68, 25.67], [5.2, 1.69, 25.67], [5.27, 8.86, 26.75], [7.26, 3.81, 27.13], [7.27, 6.87, 28.12], [7.78, 0.47, 27.8], [5.01, 10.02, 29.64], [5.22, 3.83, 29.69], [7.33, 1.39, 30.77], [4.57, 9.99, 48.59], [4.64, 1.4, 48.47], [6.02, 8.96, 48.47], [3.06, 3.88, 48.45], [3.17, 2.18, 47.59], [5.99, 2.16, 47.23], [4.49, 2.92, 46.21], [3.19, 0.52, 46.26], [1.9, 2.92, 46.23], [4.56, 9.89, 45.38], [3.23, 2.16, 44.81], [3.33, 9.13, 43.99], [4.6, 1.12, 43.98], [5.88, 9.13, 43.98], [5.97, 2.15, 43.16], [4.63, 9.89, 42.57], [3.09, 0.32, 41.74], [6.0, 0.56, 41.75], [4.72, 2.91, 41.76], [3.19, 2.12, 40.92], [6.02, 2.15, 40.34], [1.93, 1.36, 39.52], [3.21, 3.71, 39.51], [4.48, 1.36, 39.5], [4.58, 9.92, 38.69], [3.23, 2.12, 38.1], [5.91, 0.34, 37.22], [4.62, 8.35, 37.25], [3.33, 0.34, 37.23], [5.93, 2.13, 36.49], [4.66, 9.87, 35.84], [4.74, 1.35, 35.04], [6.06, 8.91, 34.98], [3.12, 3.97, 35.05], [3.27, 2.25, 34.2], [5.98, 2.09, 33.69], [4.52, 2.87, 32.76], [3.25, 0.39, 32.68], [1.98, 2.95, 32.81], [4.67, 9.68, 32.05], [4.57, 4.81, 48.59], [4.64, 6.58, 48.47], [6.02, 3.78, 48.47], [3.06, 9.06, 48.45], [3.17, 7.36, 47.59], [5.99, 7.34, 47.23], [4.49, 8.1, 46.21], [3.19, 5.7, 46.26], [1.9, 8.1, 46.23], [4.56, 4.71, 45.38], [3.23, 7.34, 44.81], [3.33, 3.95, 43.99], [4.6, 6.3, 43.98], [5.88, 3.95, 43.98], [5.97, 7.33, 43.16], [4.63, 4.71, 42.57], [3.09, 5.5, 41.74], [6.0, 5.74, 41.75], [4.72, 8.09, 41.76], [3.19, 7.3, 40.92], [6.02, 7.33, 40.34], [1.93, 6.54, 39.52], [3.21, 8.89, 39.51], [4.48, 6.54, 39.5], [4.58, 4.74, 38.69], [3.23, 7.3, 38.1], [5.91, 5.51, 37.24], [4.59, 3.17, 37.26], [3.36, 5.52, 37.27], [5.99, 7.3, 36.44], [4.68, 4.78, 35.84], [4.73, 6.55, 35.04], [6.02, 3.69, 34.99], [3.1, 9.15, 35.0], [3.25, 7.25, 33.93], [6.04, 7.27, 33.65], [4.58, 8.04, 32.79], [3.26, 5.62, 32.71], [1.95, 8.12, 32.72], [4.72, 4.69, 32.13], [0.38, 2.22, 48.59], [0.45, 3.99, 48.47], [1.83, 1.19, 48.47], [7.25, 6.47, 48.45], [7.35, 4.77, 47.59], [1.8, 4.75, 47.23], [0.31, 5.51, 46.21], [7.37, 3.11, 46.26], [6.08, 5.51, 46.23], [0.38, 2.12, 45.38], [7.41, 4.75, 44.81], [7.51, 1.36, 43.99], [0.42, 3.71, 43.98], [1.69, 1.36, 43.98], [1.79, 4.74, 43.16], [0.44, 2.12, 42.57], [7.27, 2.91, 41.74], [1.81, 3.15, 41.75], [0.54, 5.5, 41.76], [7.37, 4.71, 40.92], [1.84, 4.74, 40.34], [6.12, 3.95, 39.52], [7.39, 6.3, 39.51], [0.3, 3.95, 39.5], [0.4, 2.15, 38.69], [7.42, 4.71, 38.1], [1.7, 2.94, 37.26], [0.47, 0.52, 37.23], [7.5, 2.88, 37.27], [1.85, 4.72, 36.44], [0.44, 2.1, 36.05], [0.49, 3.78, 34.87], [1.78, 1.27, 34.87], [7.33, 6.51, 34.97], [7.38, 4.73, 34.01], [1.91, 4.72, 33.59], [0.39, 5.43, 32.74], [7.36, 2.91, 32.66], [6.15, 5.55, 32.82], [0.47, 2.1, 33.49], [0.38, 7.4, 48.59], [0.45, 9.17, 48.47], [1.83, 6.37, 48.47], [7.25, 1.29, 48.45], [7.35, 9.95, 47.59], [1.8, 9.93, 47.23], [0.31, 0.33, 46.21], [7.37, 8.29, 46.26], [6.08, 0.33, 46.23], [0.38, 7.3, 45.38], [7.41, 9.93, 44.81], [7.51, 6.54, 43.99], [0.42, 8.89, 43.98], [1.69, 6.54, 43.98], [1.79, 9.92, 43.16], [0.44, 7.3, 42.57], [7.27, 8.09, 41.74], [1.81, 8.33, 41.75], [0.54, 0.32, 41.76], [7.37, 9.89, 40.92], [1.84, 9.92, 40.34], [6.12, 9.13, 39.52], [7.39, 1.12, 39.51], [0.3, 9.13, 39.5], [0.4, 7.33, 38.69], [7.42, 9.89, 38.1], [1.7, 8.05, 37.24], [0.43, 5.69, 37.2], [7.54, 8.09, 37.26], [1.83, 9.79, 36.44], [0.47, 7.3, 35.84], [0.56, 9.11, 34.97], [1.85, 6.3, 34.94], [7.43, 1.33, 34.88], [7.4, 9.83, 33.96], [1.89, 9.81, 33.58], [0.41, 0.37, 32.71], [7.37, 8.26, 32.7], [6.11, 0.38, 32.71], [0.44, 7.2, 32.53]], "relaxed_positions_A": [[1.04, 6.82, 7.41], [3.13, 8.96, 8.21], [3.13, 4.86, 8.51], [1.04, 5.61, 9.94], [1.05, 1.61, 9.92], [1.03, 8.92, 10.91], [3.14, 3.51, 11.33], [3.13, 6.81, 12.31], [3.12, 0.43, 12.41], [1.05, 9.96, 13.78], [1.05, 3.62, 13.81], [1.05, 6.79, 14.85], [3.14, 1.61, 15.27], [3.14, 8.8, 16.3], [3.14, 4.78, 16.33], [1.05, 5.58, 17.73], [1.05, 1.56, 17.76], [1.05, 8.75, 18.8], [3.14, 3.57, 19.22], [3.14, 6.74, 20.25], [3.14, 0.4, 20.28], [1.05, 9.96, 21.68], [1.05, 3.62, 21.71], [1.05, 6.79, 22.75], [3.14, 1.61, 23.17], [3.14, 8.8, 24.2], [3.14, 4.78, 24.23], [1.03, 5.55, 25.57], [0.96, 1.57, 25.86], [1.1, 8.51, 26.67], [3.07, 3.71, 27.15], [3.25, 6.74, 28.07], [3.12, 0.41, 28.15], [1.12, 9.96, 29.38], [0.91, 3.78, 29.58], [2.99, 1.85, 30.82], [5.22, 6.82, 7.41], [7.31, 8.96, 8.21], [7.31, 4.86, 8.51], [5.22, 5.61, 9.94], [5.24, 1.61, 9.92], [5.22, 8.92, 10.91], [7.33, 3.51, 11.33], [7.32, 6.81, 12.31], [7.3, 0.43, 12.41], [5.23, 9.96, 13.78], [5.23, 3.62, 13.81], [5.23, 6.79, 14.85], [7.32, 1.61, 15.27], [7.32, 8.8, 16.3], [7.32, 4.78, 16.33], [5.23, 5.58, 17.73], [5.23, 1.56, 17.76], [5.23, 8.75, 18.8], [7.32, 3.57, 19.22], [7.32, 6.74, 20.25], [7.32, 0.4, 20.28], [5.23, 9.96, 21.68], [5.23, 3.62, 21.71], [5.23, 6.79, 22.75], [7.32, 1.61, 23.17], [7.32, 8.8, 24.2], [7.32, 4.78, 24.23], [5.12, 5.68, 25.72], [5.2, 1.63, 25.72], [5.28, 8.75, 26.73], [7.28, 3.83, 27.1], [7.3, 6.85, 28.24], [7.77, 0.47, 27.76], [5.0, 10.03, 29.64], [5.21, 3.8, 29.68], [7.33, 1.39, 30.7], [4.56, 9.95, 48.55], [4.63, 1.36, 48.44], [6.01, 8.93, 48.44], [3.06, 3.84, 48.42], [3.16, 2.14, 47.55], [5.98, 2.12, 47.2], [4.48, 2.88, 46.18], [3.18, 0.48, 46.22], [1.89, 2.88, 46.2], [4.55, 9.85, 45.34], [3.22, 2.12, 44.78], [3.32, 9.09, 43.96], [4.59, 1.08, 43.95], [5.87, 9.09, 43.94], [5.96, 2.11, 43.13], [4.62, 9.85, 42.54], [3.08, 0.28, 41.71], [5.99, 0.52, 41.71], [4.71, 2.88, 41.72], [3.18, 2.08, 40.89], [6.01, 2.11, 40.3], [1.92, 1.32, 39.49], [3.2, 3.67, 39.48], [4.47, 1.32, 39.47], [4.57, 9.88, 38.66], [3.22, 2.08, 38.07], [5.89, 0.3, 37.22], [4.61, 8.31, 37.25], [3.31, 0.3, 37.24], [5.93, 2.1, 36.45], [4.65, 9.84, 35.8], [4.73, 1.31, 35.05], [6.06, 8.87, 35.0], [3.11, 3.91, 35.04], [3.26, 2.16, 34.14], [5.96, 2.04, 33.67], [4.51, 2.85, 32.78], [3.25, 0.38, 32.74], [1.95, 2.88, 32.82], [4.65, 9.66, 32.0], [4.56, 4.77, 48.55], [4.63, 6.54, 48.44], [6.01, 3.75, 48.44], [3.06, 9.02, 48.42], [3.16, 7.32, 47.55], [5.98, 7.3, 47.2], [4.48, 8.06, 46.18], [3.18, 5.66, 46.22], [1.89, 8.06, 46.2], [4.55, 4.67, 45.34], [3.22, 7.3, 44.78], [3.32, 3.91, 43.96], [4.59, 6.26, 43.95], [5.87, 3.91, 43.94], [5.96, 7.29, 43.13], [4.62, 4.67, 42.54], [3.08, 5.46, 41.71], [5.99, 5.7, 41.71], [4.71, 8.06, 41.72], [3.18, 7.26, 40.89], [6.01, 7.29, 40.3], [1.92, 6.5, 39.49], [3.2, 8.85, 39.48], [4.47, 6.5, 39.47], [4.57, 4.7, 38.66], [3.22, 7.26, 38.07], [5.88, 5.46, 37.24], [4.59, 3.12, 37.27], [3.33, 5.48, 37.27], [5.99, 7.27, 36.41], [4.67, 4.74, 35.8], [4.71, 6.51, 35.04], [6.02, 3.64, 35.02], [3.08, 9.11, 35.01], [3.24, 7.18, 33.9], [6.03, 7.21, 33.63], [4.57, 8.03, 32.83], [3.27, 5.57, 32.73], [1.93, 8.05, 32.73], [4.72, 4.65, 32.06], [0.38, 2.18, 48.55], [0.44, 3.95, 48.44], [1.82, 1.16, 48.44], [7.24, 6.43, 48.42], [7.34, 4.73, 47.55], [1.79, 4.71, 47.2], [0.3, 5.47, 46.18], [7.36, 3.07, 46.22], [6.07, 5.47, 46.2], [0.37, 2.08, 45.34], [7.4, 4.71, 44.78], [7.5, 1.32, 43.96], [0.41, 3.67, 43.95], [1.68, 1.32, 43.94], [1.78, 4.7, 43.13], [0.43, 2.08, 42.54], [7.26, 2.87, 41.71], [1.81, 3.11, 41.71], [0.53, 5.47, 41.72], [7.36, 4.67, 40.89], [1.83, 4.7, 40.3], [6.11, 3.91, 39.49], [7.38, 6.26, 39.48], [0.29, 3.91, 39.47], [0.39, 2.11, 38.66], [7.41, 4.67, 38.07], [1.69, 2.9, 37.26], [0.45, 0.5, 37.24], [7.48, 2.85, 37.28], [1.83, 4.69, 36.39], [0.44, 2.09, 36.03], [0.5, 3.78, 34.93], [1.76, 1.23, 34.9], [7.3, 6.47, 35.0], [7.37, 4.66, 33.98], [1.91, 4.66, 33.57], [0.38, 5.39, 32.77], [7.37, 2.9, 32.73], [6.12, 5.5, 32.84], [0.46, 2.01, 33.47], [0.38, 7.36, 48.55], [0.44, 9.13, 48.44], [1.82, 6.34, 48.44], [7.24, 1.25, 48.42], [7.34, 9.91, 47.55], [1.79, 9.89, 47.2], [0.3, 0.29, 46.18], [7.36, 8.25, 46.22], [6.07, 0.29, 46.2], [0.37, 7.26, 45.34], [7.4, 9.89, 44.78], [7.5, 6.5, 43.96], [0.41, 8.85, 43.95], [1.68, 6.5, 43.94], [1.78, 9.88, 43.13], [0.43, 7.26, 42.54], [7.26, 8.05, 41.71], [1.81, 8.29, 41.71], [0.53, 0.29, 41.72], [7.36, 9.85, 40.89], [1.83, 9.88, 40.3], [6.11, 9.09, 39.49], [7.38, 1.08, 39.48], [0.29, 9.09, 39.47], [0.39, 7.29, 38.66], [7.41, 9.85, 38.07], [1.68, 8.03, 37.23], [0.43, 5.66, 37.21], [7.52, 8.05, 37.26], [1.81, 9.77, 36.4], [0.47, 7.27, 35.8], [0.54, 9.07, 34.98], [1.86, 6.25, 34.96], [7.41, 1.3, 34.91], [7.39, 9.77, 33.93], [1.89, 9.74, 33.56], [0.4, 0.29, 32.74], [7.37, 8.19, 32.7], [6.1, 0.33, 32.74], [0.42, 7.14, 32.38]], "largest_force_eV_per_A": 0.034}, "notes_on_the_results": {"warnings": ["Alone, the slab of LaAsTe has states deep in its gap, as a face that isn't fully reconstructed does. Its bare levels, the dipole and the work may therefore be far from a real surface's, and so may the line-up where the crystals hardly bond.", "In r²SCAN's narrower gaps the two crystals' bands overlap, so charge that passes between them may make the offsets too small.", "The joined cell has rearranged, moving an atom of Ga in Ga₂O₃ by 1.5 Å, and another search could end elsewhere.", "The crystals have begun to react or mix, and the values include that. These atoms have lost at least half of their shortest bonds to their own crystal, and are bonded to the other: 1 As of LaAsTe (from As to Ga)."]}, "run_times": ["structure search with the learned potential PET-MAD and D3 (232 atoms): 818 s on 16 vCPUs (AMD EPYC).", "r²SCAN+rVV10 potentials and edges of a bulk crystal in our DFT code, 2 runs (10 to 12 atoms): 5 to 10 s each on 16 vCPUs (AMD EPYC, Intel Xeon).", "HSE06 band edges of a bulk crystal in our DFT code, 2 runs (10 to 12 atoms): 7 to 24 s each on 16 vCPUs (AMD EPYC).", "r²SCAN+rVV10 relaxation of a slab in our DFT code, 3 runs (72 to 232 atoms): 147 to 2,388 s each on 16 vCPUs (AMD EPYC, Intel Xeon).", "r²SCAN+rVV10 single point of a slab in our DFT code, 3 runs (72 to 232 atoms): 79 to 577 s each on 16 vCPUs (Intel Xeon)."]}